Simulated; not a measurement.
{"property": "local vibrational modes of a defect", "host": "diamond", "formula": "C", "defect": "N on a site of C paired with a vacancy of C", "symbol": "N_C–v_C", "charge": "-1", "space_group_of_the_host": "Fd-3m", "series": ["Local modes of N on a site of C paired with another defect, in diamond", "Local modes of N_C–v_C in diamond, by charge", "Local modes of N_C–v_C(-1) across hosts"], "method": "Every value is calculated by DFT, and not measured, in the plane-wave PAW program VASP 6.6.1, and is in the meta-GGA r²SCAN unless it's under another method's name. The cell has 96 sites, on the lattice of r²SCAN in our DFT code, with one mean-value k-point, a cutoff of 500 eV and the PAW files C_GW_new and N_GW_new. Its charge has a uniform background, and its forces no correction for that. Each run began with a rough one in PBEsol, from neutral atoms, whose mismatch in charge can set off a BRMIX warning there. The form and spin that it starts from were the lowest at this charge in HSE06, in a search of many sites, shapes and spins in our DFT code, on an earlier build, in which this charge is stable for some Fermi levels. That leaves out states whose carrier spreads into the host's bands. Such a search misses a lower form in about 4% of cases. r²SCAN relaxed that start, and moved the light atom (N#1) by ±0.02 Å along three axes. The other force constants began as the perfect supercell's in r²SCAN, with guessed springs for new bonds. Those that a local mode needs were then calculated, by further moves along it, until at least 95% of it lay along calculated moves. That analysis is by our own code. To compare methods, the screened hybrid HSE06 and the GGAs PBEsol and RPBE were each set to relax the defect in that cell, and to move one light atom there along its stiffest axis. All keep that one lattice. Each method's own would change its values. There is no dispersion term, spin–orbit coupling, temperature or zero-point expansion of the lattice.", "lab_check": "For modes of heavier atoms, r²SCAN passed a check against 45 measured lines in semiconductors, with none in an oxide. It found no mode for one. Its harmonic values of the rest were 2.0% off on average and 9% at worst, and its changes between defects in one host were 8% off, with the right sign in 269 of the 270 that were over 3%. HSE06 was about 2% off, and PBEsol and RPBE 3 to 4% too low. Over both H and heavier atoms, 45 isotope shifts were 4.6% off. Most of the measured lines were read in abstracts, reviews and tables, and no mode in a gap of the host's bands was among them.", "known_error": "In 95 defects in oxides, nitrides and other crystals with wide gaps, a cell of about twice this size changed local modes by 0.5% on average and 2.6% at most, but for one that relaxed otherwise. A 2×2×2 k-mesh changed those of about 120 defects by 0.2% on average and 3% at most. Harder PAW files at 950 eV changed 115 defects' modes by 0.5% on average and 7% at most. Moving every atom changed three defects' by at most 0.2%. A mode near a band's edge can count as local in one cell and not in another, and one can be missed if it's weakly localised, above all in a gap, or if it lies mostly on a displaced neighbour. Under 1,000 cm⁻¹ HSE06's values, which come from its forces, are now and then rough. ", "definitions": "A local mode here lies outside the perfect crystal's phonon bands (over 1% above their top, or in a gap and 2.5% clear of them), and has at least 30% of its kinetic energy on the light atoms and their neighbours. The defect's other atoms may have modes of their own, which are given apart, and only where they were calculated and lie over 2% above the bands. The point group is that of the atoms within about 3 Å of the defect, to 0.05 Å. Modes that it makes degenerate are given as one, at their mean, since the cell's shape and its k-points can split them, and can lower the point group too. Wavenumbers are harmonic unless they're called anharmonic, and are for each element's commonest isotope. Whether a mode shows in infrared absorption or Raman scattering isn't calculated. A light atom's force constants and own wavenumbers are with every other atom held, along its three principal axes, and aren't lines of a spectrum. Its quartiles are those of the wavenumbers among which its kinetic energy along that axis is shared once all atoms move. Inside the host's bands these are rough, since they rest mostly on the perfect crystal's force constants, and are no sharp lines. A small v is a vacancy.", "structure_in_r²SCAN": {"shape": "One N lies on a 4-fold site of C, with 3 C at 1.47 Å. A 4-fold site of C is empty, 1.68 Å from the N.", "point_group": "C3v", "atoms_Å": {"N#1": "0.000 0.000 0.000", "C#2": "-0.807 0.811 0.927", "C#3": "-0.808 -0.926 -0.812", "C#4": "0.929 0.809 -0.810", "C#5": "1.916 -1.922 0.040", "C#6": "0.048 -1.915 1.912", "C#7": "1.917 -0.040 1.918"}, "largest_force_left_eV/Å": 0.004}, "electrons_in_r²SCAN": {"net_spin_μB": 2, "moments_in_the_atoms'_spheres_μB": {"C#5": 0.38, "C#6": 0.38, "C#7": 0.39}, "least_gap_within_one_spin_at_the_k_point_eV": 2.3, "energies_of_other_net_spins_above_it_unrelaxed_eV": {"0 μB, with every electron paired (opposed spins weren't tried, and may lie lower)": 0.9, "4 μB": 3.94}}, "top_of_the_host's_phonon_bands_in_r²SCAN": "1349 cm⁻¹, from the force constants of a perfect cell of 216 sites.", "local_modes": "In r²SCAN none was found about N#1, whose motion is shared among the host's own modes, or only weakly localised.", "light_atoms_in_r²SCAN": [{"atom": "N#1", "neighbours_Å": {"C#2": 1.472, "C#3": 1.473, "C#4": 1.475}, "principal_axes": [{"axis": "-0.21 0.58 0.79", "force_constant_eV/Å²": 45.1, "own_wavenumber_cm⁻¹": 936, "quartiles_cm⁻¹": [630, 920, 1130]}, {"axis": "0.79 0.58 -0.21", "force_constant_eV/Å²": 44.8, "own_wavenumber_cm⁻¹": 932, "quartiles_cm⁻¹": [670, 950, 1130]}, {"axis": "-0.57 0.58 -0.58", "force_constant_eV/Å²": 23.7, "own_wavenumber_cm⁻¹": 678, "quartiles_cm⁻¹": [530, 620, 720]}]}], "own_wavenumber_of_N#1_along_its_stiffest_axis": {"by_method_cm⁻¹": {"r²SCAN": 936, "HSE06": 962, "PBEsol": 930, "RPBE": 926}, "methods'_range_as_%_of_their_mean": 3.8}, "bonds_by_method_Å": {"mean from N#1 to C#2, C#3 and C#4": {"r²SCAN": 1.474, "HSE06": 1.469, "PBEsol": 1.472, "RPBE": 1.476}}, "host_crystal": {"primitive_cell_Å": ["0.0000 1.7799 -1.7799", "-1.7799 -1.7799 0.0000", "0.0000 1.7799 1.7799"], "supercell_matrices": {"96 sites": [[2, 4, 4], [0, 4, 1], [-2, 0, 3]]}}, "run_times": ["r²SCAN relaxation, force constants and local modes, in VASP, in the small cell (95 atoms): 1,453 s on 16 vCPUs (Intel Xeon).", "HSE06 relaxation and displacements, in VASP, in the small cell (95 atoms): 667 s on 32 vCPUs (AMD EPYC).", "PBEsol relaxation and displacements, in VASP, in the small cell (95 atoms): 449 s on 16 vCPUs (AMD EPYC).", "RPBE relaxation and displacements, in VASP, in the small cell (95 atoms): 352 s on 16 vCPUs (AMD EPYC).", "r²SCAN single point at another spin, in VASP, in the small cell, 2 runs (95 atoms): 78 to 97 s each on 16 vCPUs (AMD EPYC)."]}